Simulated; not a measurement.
{"property": "how strain changes a point defect's energies", "host": "β-Si3N4", "formula": "Si3N4", "defect": "a vacancy of N paired with a vacancy of Si", "symbol": "v_N–v_Si", "method": "Plane-wave PAW DFT, in a supercell of 168 sites with one k-point away from Γ, Gaussian smearing of 0.01 eV and no symmetry, at 0 K and without vibrations, dispersion or spin–orbit coupling. Each charge starts from its own lowest site, structure and spin, which a search of many sites, rebonded shapes and random moves had found in r²SCAN and HSE06, without strain and with an older build. HSE06 relaxed the atoms to 0.005 eV/Å without strain, and to 0.01 at each strain of the series. DD-r²SCAN and r²SCAN each moved the atoms again, without strain. Each method has its own lattice and elastic constants, and its cutoff's middle is 510 eV in HSE06, 570 eV in DD-r²SCAN and 570 eV in r²SCAN. DD-r²SCAN is a dielectric-dependent global hybrid on r²SCAN, whose 24.8% of exact exchange is the inverse of r²SCAN's optical permittivity. Each relaxed cell was searched for lower electronic states, with an open shell's net spin held. A strained one starts from the unstrained structure and magnetic order, so another form may come lower under strain. Dipoles come from the stress less the perfect supercell's, averaged over the defect's own symmetry. Charged formation energies have Kumagai and Oba's correction, with r²SCAN's static permittivity and its slope in the strain. Their dipoles take the band edge's own slope, in place of the program's estimated offset.", "known_error": "Against measurements, and as a share of their mean size, HSE06 missed the volumes of 12 dopants in Si, Ge, GaAs and diamond by 20% on average, the pressure shifts of 16 levels in Si, Ge, GaAs and InP by 19%, and the traceless dipoles of 6 defects in Si and diamond by 26%, with every clear sign right. Most of those levels' shifts are largely the band's own. No other host was checked, and so no oxide or nitride.", "definitions": "Strain and stress are positive in tension. The conventional cell's a lies along x and its b in the plane of x and y, and tensors are listed as xx, yy, zz, yz, xz and xy. The elastic dipole is minus the formation energy's slope in the strain, with the atoms' chemical potentials fixed. The relaxation volume is that energy's slope in the pressure, where 1 Å³ is 6.24 meV/GPa. It's the crystal's change of volume at a fixed number of sites. An atom's listed neighbours are only its nearest, and may leave out bonds that are over about a tenth longer. So these volumes and the series leave out the new site that a vacancy's atom may take elsewhere, which its formation volume and enthalpy would include. A charged defect's values depend on where its electrons go, and have the Fermi level tied to the valence band's top unless they name the conduction band. Where a strain splits either edge, dipoles and slopes take its mean, while the series takes the highest valence state and the lowest conduction one. Under biaxial strain the crystal is a film on the named plane with a free face, and under uniaxial stress a bar along the named direction with free sides, both by linear elasticity. Slopes are for the printed orientation under each equivalent plane or direction. The series takes at each sign the one that lowers the energy most, as if the defect could turn. Each charge is oriented and turned by itself, so the difference of two charges' printed slopes needn't be a level's. The values hold only for the printed form and its copies under the host's symmetry. Any form on an unlike site or along an unlike bond wasn't strained, though it can lie close in energy and have slopes of the other sign.", "notes": ["By the search it can also take the charge +1 and +2, at which it wasn't strained.", "All the methods share a supercell and k-point that needn't have the host's symmetry. Where an unpaired electron has nearly equal orbitals to choose from, that can pick one or turn the dipole."], "host_crystal": {"space_group": "P6_3/m", "a_b_c_Å": {"HSE06": [7.598, 7.598, 2.903], "DD-r²SCAN": [7.566, 7.566, 2.892], "r²SCAN": [7.605, 7.605, 2.906]}, "volume_per_atom_Å3": {"HSE06": 10.36, "DD-r²SCAN": 10.24, "r²SCAN": 10.4}, "bulk_modulus_GPa": {"HSE06": 257, "DD-r²SCAN": 269, "r²SCAN": 254}, "elastic_constants_in_HSE06_GPa": {"C11": 439, "C12": 199, "C13": 116, "C33": 571, "C44": 109, "C66": 120}, "band_gap_eV": {"HSE06": 5.78, "DD-r²SCAN": 7.01, "r²SCAN": 4.99}, "gap_under_pressure_meV_per_GPa": {"HSE06": 13.8, "DD-r²SCAN": 14.1, "r²SCAN": 14.4}, "dipole_to_add_per_unit_charge_for_the_conduction_band_in_HSE06_eV": [-4.3, -4.3, 21.1, 0.0, 0.0, 0.0]}, "states": [{"charge": 0, "net_spin_μB": 1, "structure_in_HSE06": {"point_group_within_0.04_Å": "m", "in_words": "A site of Si, which in the perfect crystal has 4 neighbours at a mean 1.73 Å, is empty, with 3 N at 1.82 to 1.84 Å from its middle. A site of N, which in the perfect crystal has 3 neighbours at a mean 1.73 Å, is empty, with 2 Si at 2.35 to 2.36 Å from its middle. The host's other largest moves are Si by 0.63 Å and Si by 0.63 Å. The largest moments, in μB, are 0.66 on N.", "nearest_atoms_Å": ["N -0.65 1.51 -1.53", "N -0.66 1.51 1.53", "N -2.04 -0.73 0.00", "Si 0.42 -2.86 0.00", "Si 2.84 0.44 0.00"]}, "elastic_dipole_eV": {"HSE06": [6.5, 14.5, 7.9, 0.0, 0.0, -3.6], "DD-r²SCAN": [6.6, 15.0, 8.0, 0.0, 0.0, -3.6], "r²SCAN": [6.5, 13.3, 6.8, 0.0, 0.0, -3.5]}, "relaxation_volume_Å3": {"HSE06": 6.1, "DD-r²SCAN": 5.9, "r²SCAN": 5.7}, "slopes_of_the_formation_energy": {"meV_per_%_of_biaxial_strain": {"(0 0 1)": {"HSE06": -177, "DD-r²SCAN": -184, "r²SCAN": -172}}, "meV_per_%_of_strain_under_uniaxial_stress": {"[1 0 0]": {"HSE06": 6, "DD-r²SCAN": 7, "r²SCAN": -1}, "[1 1 0]": {"HSE06": -35, "DD-r²SCAN": -39, "r²SCAN": -30}, "[0 1 0]": {"HSE06": -124, "DD-r²SCAN": -127, "r²SCAN": -117}}}}, {"charge": -1, "net_spin_μB": 0, "structure_in_HSE06": {"point_group_within_0.1_Å": "1", "in_words": "One Si lies between the sites, with 4 N at 1.72 to 1.79 Å. One N lies between the sites, with 1 N at 1.49 Å and 2 Si at 1.72 to 1.76 Å. A site of Si, which in the perfect crystal has 4 neighbours at a mean 1.73 Å, is empty, with 2 N at 1.78 to 1.79 Å from its middle. A site of Si, which in the perfect crystal has 4 neighbours at a mean 1.73 Å, is empty, with 3 N at 1.67 to 1.82 Å from its middle. A site of N, which in the perfect crystal has 3 neighbours at a mean 1.73 Å, is empty, with 1 Si at 1.79 Å from its middle. In all, the count of empty sites is 4, and that of guests and atoms off their own sites 2. The host's other largest moves are N by 0.40 Å and N by 0.31 Å.", "nearest_atoms_Å": ["N 0.01 1.39 -0.25", "Si 1.22 0.16 -0.25", "N 0.72 2.70 -0.24", "N 2.07 0.50 1.23", "N 2.08 0.52 -1.72", "Si -1.73 1.62 -0.24", "N 1.14 -1.63 -0.23", "N -1.49 -1.69 -1.75"]}, "Bader_charges_and_volumes_in_HSE06": "Si +3.16 e and 3.5 Å³; N -1.55 e and 12.8 Å³", "elastic_dipole_eV": {"HSE06": [-13.4, -16.7, -6.5, -3.8, -4.0, -7.3], "DD-r²SCAN": [-13.6, -17.1, -6.7, -3.9, -4.2, -7.6], "r²SCAN": [-12.6, -15.6, -6.1, -3.7, -4.0, -7.3]}, "relaxation_volume_Å3": {"HSE06": -7.7, "DD-r²SCAN": -7.6, "r²SCAN": -7.3}, "relaxation_volume_with_the_Fermi_level_at_the_conduction_band_Å3": {"HSE06": -10.0, "DD-r²SCAN": -9.8, "r²SCAN": -9.6}, "slopes_of_the_formation_energy": {"meV_per_%_of_biaxial_strain": {"(0 0 1)": {"HSE06": 274, "DD-r²SCAN": 280, "r²SCAN": 258}}, "meV_per_%_of_strain_under_uniaxial_stress": {"[1 0 0]": {"HSE06": 55, "DD-r²SCAN": 56, "r²SCAN": 53}, "[1 1 0]": {"HSE06": 181, "DD-r²SCAN": 186, "r²SCAN": 175}, "[0 1 0]": {"HSE06": 1, "DD-r²SCAN": 0, "r²SCAN": -4}}}}, {"charge": -3, "net_spin_μB": 0, "structure_in_HSE06": {"point_group_within_0.1_Å": "m", "in_words": "A site of Si, which in the perfect crystal has 4 neighbours at a mean 1.73 Å, is empty, with 3 N at 1.77 to 1.91 Å from its middle. A site of N, which in the perfect crystal has 3 neighbours at a mean 1.73 Å, is empty, with 2 Si at 1.50 to 1.52 Å from its middle.", "nearest_atoms_Å": ["Si -1.06 1.80 0.00", "Si 1.49 1.46 0.00", "N 1.54 -1.50 0.00", "N -1.09 -1.25 -1.59", "N -1.09 -1.25 1.59"]}, "elastic_dipole_eV": {"HSE06": [-8.2, -3.7, 6.7, 0.0, 0.0, 5.8], "DD-r²SCAN": [-8.3, -3.8, 7.2, 0.0, 0.0, 6.0], "r²SCAN": [-7.4, -3.1, 6.7, 0.0, 0.0, 5.7]}, "relaxation_volume_Å3": {"HSE06": -1.3, "DD-r²SCAN": -1.2, "r²SCAN": -1.0}, "relaxation_volume_with_the_Fermi_level_at_the_conduction_band_Å3": {"HSE06": -7.9, "DD-r²SCAN": -7.9, "r²SCAN": -7.9}, "slopes_of_the_formation_energy": {"meV_per_%_of_biaxial_strain": {"(0 0 1)": {"HSE06": 146, "DD-r²SCAN": 150, "r²SCAN": 132}}, "meV_per_%_of_strain_under_uniaxial_stress": {"[1 0 0]": {"HSE06": 74, "DD-r²SCAN": 75, "r²SCAN": 68}, "[1 1 0]": {"HSE06": -46, "DD-r²SCAN": -47, "r²SCAN": -47}, "[0 1 0]": {"HSE06": 98, "DD-r²SCAN": 101, "r²SCAN": 93}}}}], "levels": [{"transition": "(0/-1)", "above_the_valence_band_eV": {"HSE06": 1.25, "DD-r²SCAN": 2.0, "r²SCAN": 1.02}, "growth_of_its_distance_from_the_valence_band_meV_per_GPa": {"HSE06": -86, "DD-r²SCAN": -84, "r²SCAN": -81}, "growth_of_its_distance_from_the_conduction_band_meV_per_GPa": {"HSE06": 100, "DD-r²SCAN": 98, "r²SCAN": 96}}, {"transition": "(-1/-3)", "above_the_valence_band_eV": {"HSE06": 2.42, "DD-r²SCAN": 2.89, "r²SCAN": 1.66}, "growth_of_its_distance_from_the_valence_band_meV_per_GPa": {"HSE06": 20, "DD-r²SCAN": 20, "r²SCAN": 20}, "growth_of_its_distance_from_the_conduction_band_meV_per_GPa": {"HSE06": -6, "DD-r²SCAN": -6, "r²SCAN": -5}}], "agreement_of_the_methods": "Each of the defect's volumes and slopes has 3 methods. Of the 19 that aren't close to zero, they agree on every sign, and their range is a median 7% of the largest size. They agree on the order of the charges' volumes.", "series_in_HSE06": {"hydrostatic_pressure": {"volume_change_%": [-1.5, 0.0, 1.5], "pressure_GPa": [3.96, 0.0, -3.74], "band_gap_eV": [5.837, 5.784, 5.731], "charge_0": {"change_in_formation_energy_meV": [127, 0, -163], "mean_distance_from_an_empty_site_of_Si_to_its_neighbours_Å": [1.793, 1.829, 1.865], "mean_distance_from_an_empty_site_of_N_to_its_neighbours_Å": [2.329, 2.356, 2.382]}, "charge_-1": {"change_in_formation_energy_meV": [-204, 0, 170], "mean_distance_from_an_empty_site_of_Si_to_its_neighbours_less_any_that_has_left_its_site_Å": [1.756, 1.777, 1.798], "mean_distance_from_an_empty_site_of_N_to_its_neighbours_less_any_that_has_left_its_site_Å": [1.786, 1.794, 1.802]}, "charge_-3": {"change_in_formation_energy_meV": [-54, 0, 10], "mean_distance_from_an_empty_site_of_Si_to_its_neighbours_Å": [1.831, 1.863, 1.894], "mean_distance_from_an_empty_site_of_N_to_its_neighbours_Å": [1.481, 1.508, 1.535]}, "(0/-1)_above_the_valence_band_eV": [0.924, 1.255, 1.587], "(-1/-3)_above_the_valence_band_eV": [2.494, 2.419, 2.339]}, "biaxial_strain_on_(0 0 1)": {"strain_%": [-2.0, -1.0, 0.0, 1.0, 2.0], "stress_GPa": [-12.24, -6.02, 0.0, 5.8, 11.34], "volume_change_per_unit_strain": 1.59, "band_gap_eV": [5.433, 5.61, 5.784, 5.918, 5.763], "rise_of_the_valence_top_beyond_its_mean_slope_meV": [2, 1, 0, 1, 4], "charge_0": {"change_in_formation_energy_meV": [149, 127, 0, -224, -536], "mean_distance_from_an_empty_site_of_Si_to_its_neighbours_Å": [1.756, 1.792, 1.829, 1.865, 1.902], "mean_distance_from_an_empty_site_of_N_to_its_neighbours_Å": [2.263, 2.31, 2.356, 2.402, 2.448]}, "charge_-1": {"change_in_formation_energy_meV": [-683, -308, 0, 240, 411], "mean_distance_from_an_empty_site_of_Si_to_its_neighbours_less_any_that_has_left_its_site_Å": [1.734, 1.756, 1.777, 1.8, 1.823], "mean_distance_from_an_empty_site_of_N_to_its_neighbours_less_any_that_has_left_its_site_Å": [1.777, 1.784, 1.794, 1.805, 1.817]}, "charge_-3": {"change_in_formation_energy_meV": [-504, -197, 0, 99, 103], "mean_distance_from_an_empty_site_of_Si_to_its_neighbours_Å": [1.805, 1.834, 1.863, 1.891, 1.92], "mean_distance_from_an_empty_site_of_N_to_its_neighbours_Å": [1.418, 1.466, 1.508, 1.55, 1.593]}, "(0/-1)_above_the_valence_band_eV": [0.423, 0.819, 1.255, 1.719, 2.201], "(-1/-3)_above_the_valence_band_eV": [2.509, 2.474, 2.419, 2.348, 2.265]}, "uniaxial_stress_along_[1 0 0]_unless_another_is_named": {"strain_%": [-1.0, 0.0, 1.0], "stress_GPa": [-3.38, 0.0, 3.43], "volume_change_per_unit_strain": 0.46, "band_gap_eV": [5.732, 5.784, 5.831], "charge_0": {"direction": ["[1 0 0]", null, "[0 1 0]"], "change_in_formation_energy_meV": [-17, 0, -134], "mean_distance_from_an_empty_site_of_Si_to_its_neighbours_Å": [1.827, 1.829, 1.84], "mean_distance_from_an_empty_site_of_N_to_its_neighbours_Å": [2.35, 2.356, 2.372]}, "charge_-1": {"direction": ["[1 1 0]", null, "[0 1 0]"], "change_in_formation_energy_meV": [-185, 0, -5], "mean_distance_from_an_empty_site_of_Si_to_its_neighbours_less_any_that_has_left_its_site_Å": [1.772, 1.777, 1.781], "mean_distance_from_an_empty_site_of_N_to_its_neighbours_less_any_that_has_left_its_site_Å": [1.798, 1.794, 1.806]}, "charge_-3": {"direction": ["[0 1 0]", null, "[1 1 0]"], "change_in_formation_energy_meV": [-116, 0, -62], "mean_distance_from_an_empty_site_of_Si_to_its_neighbours_Å": [1.859, 1.863, 1.873], "mean_distance_from_an_empty_site_of_N_to_its_neighbours_Å": [1.492, 1.508, 1.52]}, "(0/-1)_above_the_valence_band_eV": [1.086, 1.255, 1.383], "(-1/-3)_above_the_valence_band_eV": [2.454, 2.419, 2.39]}}, "run_times": ["HSE06 relaxation and search for lower states of the perfect supercell, in the DFT code (168 atoms): 25 s on one H200.", "HSE06 relaxation and search for lower states, in the DFT code (166 atoms): 27 s on one H200.", "HSE06 relaxations and searches for lower states under strain of the perfect supercell, in the DFT code, 4 runs (168 atoms): 36 to 72 s each on one H200.", "HSE06 relaxations and searches for lower states under strain, in the DFT code, 3 runs (166 atoms): 178 to 209 s each on one H200.", "HSE06 relaxation and search for lower states, in the DFT code, 2 runs (166 atoms): 23 to 28 s each on one H100.", "HSE06 relaxations and searches for lower states under strain of the perfect supercell, in the DFT code (168 atoms): 38 s on one H100.", "DD-r²SCAN relaxation and search for lower states of the perfect supercell, in the DFT code (168 atoms): 33 s on one H100.", "DD-r²SCAN relaxation and search for lower states, in the DFT code, 3 runs (166 atoms): 29 to 46 s each on one H200.", "r²SCAN relaxation and search for lower states of the perfect supercell, in the DFT code (168 atoms): 95 s on 8 vCPUs (AMD EPYC).", "r²SCAN relaxation and search for lower states, in the DFT code, 3 runs (166 atoms): 83 to 128 s each on 8 vCPUs (AMD EPYC)."]}